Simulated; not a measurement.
{"formula": "La5RhAg2", "space_group": "Pnma", "property": "orbital make-up of the electronic states", "method": {"name": "r²SCAN, with Löwdin's projections of the states", "program": "our DFT code", "known_error": "In our tests on 61 crystals, our DFT code and VASP agreed within 0.05 eV on a centre and 1 point on a share nine times in ten, but another choice of orbitals often changes a share by 10 to 60% of itself, and typically moves a centre by 0.1 eV, or by 0.3 for an early metal's d and 0.7 for a metal's p."}, "notes": ["Our DFT code projects the states on free atoms' orbitals, made orthogonal by Löwdin's method, and our own script averages over energy, so counts and shares are approximate.", "A shell's centre is the mean energy of the middle 80% of its filled states, over all its element's atoms, and its marks are the means around their 10% and 90% points. Its count includes its share of the bonds, so a formally empty shell has one too.", "Energies are from the Fermi level, and states are counted down to −12 eV, or −17 for La 5d. A shell may have gaps between its marks, so its centre is a mean and needn't be a level. Weight in a distant band can pull a mark far out, and the centre too.", "Densities of states are of both spins, and are converged to about 5%, except beside narrow peaks and in dips. Those at the Fermi level are averaged over about 0.1 eV, so beside a steep edge they take in its tail.", "The rest of the states lies in shells that aren't named, such as most elements' outer s, or in no orbital, as between the atoms. Most metals' empty p shells aren't projected on, so their neighbours' counts and shares take in part of that weight.", "The d shell of La is wide enough to take in part of the neighbours' states, so its weight in the filled states and at the Fermi level can be too high.", "The f shell of La is empty in the free atom, so its count is mixed in from other states, and its weight in the filled states and at the Fermi level depends much on the projection."], "values": {"filled_shells": {"La 5d": {"electrons_per_atom": 2.2, "centre_eV": -1.48, "lower_mark_eV": -3.7, "upper_mark_eV": -0.2}, "La 4f": {"electrons_per_atom": 0.1, "centre_eV": -1.59, "lower_mark_eV": -3.9, "upper_mark_eV": -0.1}, "Rh 4d": {"electrons_per_atom": 8.2, "centre_eV": -2.97, "lower_mark_eV": -3.3, "upper_mark_eV": -2.5}, "Ag 4d": {"electrons_per_atom": 9.7, "centre_eV": -5.09, "lower_mark_eV": -5.3, "upper_mark_eV": -4.9}}, "states_at_the_fermi_level_per_eV_per_atom": 1.06, "mean_states_per_eV_per_atom_in_ranges_from_the_fermi_level": {"−1.5 to 0 eV": 0.79, "−0.3 to 0 eV": 1.05, "0 to 0.3 eV": 1.01, "0 to 1.5 eV": 1.38}, "shares_at_the_fermi_level_percent": {"La 5d": 73, "La 4f": 7, "Rh 4d": 2, "Ag 4d": 1, "the rest": 16}, "states_at_the_fermi_level_per_eV_per_atom_of_its_element": {"La 5d": 1.23, "La 4f": 0.12, "Rh 4d": 0.19, "Ag 4d": 0.06}}, "structure": {"cell": {"a": 12.402, "b": 8.483, "c": 9.081}, "sites": [["La", "4c", 0.0167, 0.25, 0.057], ["La", "4c", 0.2132, 0.25, 0.3433], ["La", "4c", 0.295, 0.25, 0.8952], ["La", "8d", 0.0708, 0.0413, 0.68], ["Rh", "4c", 0.4884, 0.25, 0.0624], ["Ag", "8d", 0.1698, 0.5464, 0.091]], "relaxed_in": "r²SCAN", "starting_structure": "a guess, made by putting other elements into another crystal's structure, and relaxing or resizing it with learned potentials"}, "ground_state": {"method": "r²SCAN", "program": "our DFT code", "energy_above_hull_meV_per_atom": 0, "magnetic_order": "none"}, "notes_on_the_results": {"notes": ["Within 1.5 eV of the Fermi level the density of states, per eV and atom and averaged over about 0.1 eV, is highest (1.93) at +1.25 eV. Within 1.5 eV of the Fermi level it is lowest (0.41) at the lower end of that range."]}, "run_times": {"this_property": ["Our DFT code, r²SCAN single point with density of states (32 atoms, 60 k-points, 384-point k-mesh for the density of states): 13 min on 16 vCPUs (Intel Xeon)."]}}